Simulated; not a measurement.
{"series": "Thermal ALD on Al₃Ta(110) from Ta((CH3)3CN)(N(CH3)2)3", "what_changes": "the co-reactant", "about": "These values are gathered from the members' own records, and the series may have further members that aren't given here. A pair of members is compared in the methods that have both. The methods disagree on it if two put it in opposite orders, each by more than any stated margin, and it's otherwise too close to tell if one is within that margin. Signs are counted likewise. A percentage is null where the mean size is within the margin. Agreement between methods doesn't show that they're right.", "quantities": [{"quantity": "the width of the film's window of self-limited growth up to 400 °C, in K (25 for each temperature in it)", "methods_and_checks": ["Our own mean-field simulations of thermal ALD on one face of the film, every 25 °C from 50 to 650 °C, with rate constants from plane-wave DFT: rev-vdW-DF2's structures and vibrations, and each functional's single points. Doses are 10 Pa of the precursor for 2 s and 100 Pa of each co-reactant for 10 s. optB88-vdW is close kin to rev-vdW-DF2, and RPBE has no dispersion, which can give a molecule a false barrier to landing. The model has only the film's own surface and buries free carbon only where a quantity says so, so it can miss the decomposition that ends a real window. It assumes that by-products never return, so that an uphill cycle can run, that a dose of Si or B limits itself, and that just one layer of a compound film can react in a cycle, and mixes freely. It also assumes that H and a co-reactant's own species don't crowd the precursor's, though in DFT's layers they do. Many windows rest on that, so a note gives rev-vdW-DF2's value with shared crowding where it differs. Each cycle has its own list of steps, whose choice can change a carbon-bearing precursor's growth hundreds of times, and decide whether there is any. A full layer can jam, since a step's products need their whole size in it, which can give a false lack of growth. Growth can be very sensitive to those sizes: making one residue 7% smaller cut one cycle's a hundredfold, and giving fragments that differ only in H their own sizes, in place of one, moved some onsets by over 200 K, in several functionals alike. Growth counts as the film's where it's near its composition, the precursor doesn't go on depositing with its residues, and no one foreign solid stays favoured, with over one atom a nm² of its foreign elements on the face, through all the doses (in unlimited growth, the precursor's) of the last cycle, or of most of the last ones where they swing. One usually is after some dose, so a real film may be impure. Growth doesn't count as self-limited where a longer dose of the precursor, or of a co-reactant with Al or Zn, was found to raise the deposit steeply, to several layers. All four functionals put every checked deposition from a halide, a carbonyl or RuO4 too far uphill, by about half of its enthalpy's mean size, so a lack of growth, or etching, may be false even where they agree. This model missed our pass mark against published processes (70% of each outcome right, and temperatures within 50 K, better than guessing their median and 75% in order). So did an earlier version, whose cases guided its changes. It ran at its own doses, on flat faces, and is fitted to no case, but wasn't built blind to any. Growth counted, self-limited or not, at any temperature that the paper tried, unless one foreign solid stayed favoured. The figures are rev-vdW-DF2's. Its new cases are too few for a pass. Of 6 processes that grew the metal, it grew it in 3, but all of those are just old cases with one more dose. In 6 that grew an oxide or a nitride, it grew no metal, but nothing else either. For 7 precursors, its temperatures of decomposition were a mean 219 K from the published ones (42% of the absolute temperature; +162 K with its sign), or 120 K (23%; +40 K) if their carbon can become graphite, against 85 K for guessing their median. Many of the published ones are only upper bounds, and one is disputed. On the old cases, which are no test of the changes, it grew the metal in 19 of the 24 that did (RPBE in 4, and rev-vdW-DF2 in 2 if every adsorbate crowds every other), and wrongly in 3 of the 11 that didn't. It was off by 78 K (16%; +58 K) in 18 lowest reported temperatures of growth, against 47 K for guessing, and by 267 K (50%; +255 K) in 8 of decomposition, or 126 K (24%; +37 K) with graphite, against 86 K. Temperatures outside 50 to 650 °C count as those ends, and without graphite 9 of the 15 precursors didn't decompose below 650 °C. Most of the processes that grew the metal burn the ligands of Ru, Rh or Ir, and none confirms the model's growth from a chloride, or of a silicide or an aluminide. The model also missed our pass mark on published processes for Co, Cu, Ni, Pt, W and four nitrides, with no silicide or aluminide among them. They were listed beforehand, but the model was then changed after runs on closely related cycles, and a few weren't calculated. In rev-vdW-DF2 it grew the metal in 13 of 15 that did (7 if every adsorbate crowds every other, and 4 in RPBE), though two of those were only a Cu precursor's own decomposition. The count stayed at 13 until more of nitrogen's steps were added, which made it 14, but that came after these results had been seen, so the gain is no test. It grew the metal in just 2 of 12 more that had been set aside as poorer tests. It grew a conducting nitride in 2 of 10 that did, and only from 450 °C. Of 28 that gave an oxide, another nitride or nothing, it wrongly grew the conductor in 11 (4 with that crowding), and nothing in 14. With O₂ or O₃ as the only co-reactant, all 12 processes of Co, Cu, Ni and W really gave oxides, but it gave the metal in 7. It was off by a mean 122 K (23% of the absolute temperature; +89 K with its sign) in 11 lowest reported temperatures of growth, most of all on the nitrides, against 79 K for guessing their median. In 11 temperatures of decomposition, many only bounds and none on Cu or Ni, it was off by 264 K (51%; +264 K), or 135 K (26%; +84 K) with graphite, against 66 K. Those figures count as 650 °C the 2 that didn't grow below that, and the 7 that didn't decompose (1 with graphite)."], "members": [{"member": "Al(C2H5)3", "note": "Any metal from the precursor by itself grows at this compound face's rates, though it would soon cover the face, so such growth may be false. The precursor's carbon has no sink in the model's main runs, so any that stays shuts the face, and limits the growth by assumption. A lack of deposition by the precursor alone, or a window's upper end, is therefore no sign that it's stable. In the other limit, if its carbon can also become graphite with no barrier, which may be too easy, the precursor alone first goes on depositing at 350 °C in rev-vdW-DF2. Only bare C atoms and chains become graphite, so any other fragments can jam the face, and delay that by over 100 K. Near or below the simulated amounts of N*, DFT's layers rebuild the face or react, so their saturation is unsure, and a real face may go on reacting.", "rev-vdW-DF2": 0.0, "r²SCAN+rVV10": 0.0, "optB88-vdW": 0.0, "RPBE": 0.0}, {"member": "Al(CH3)2Cl and then H2", "note": "Any metal from the precursor by itself grows at this compound face's rates, though it would soon cover the face, so such growth may be false. The precursor's carbon has no sink in the model's main runs, so any that stays shuts the face, and limits the growth by assumption. A lack of deposition by the precursor alone, or a window's upper end, is therefore no sign that it's stable. In the other limit, if its carbon can also become graphite with no barrier, which may be too easy, the precursor alone first goes on depositing at 350 °C in rev-vdW-DF2. Only bare C atoms and chains become graphite, so any other fragments can jam the face, and delay that by over 100 K.", "rev-vdW-DF2": 0.0, "r²SCAN+rVV10": 0.0, "optB88-vdW": 0.0, "RPBE": 0.0}, {"member": "Al(CH3)3", "note": "Any metal from the precursor by itself grows at this compound face's rates, though it would soon cover the face, so such growth may be false. The precursor's carbon has no sink in the model's main runs, so any that stays shuts the face, and limits the growth by assumption. A lack of deposition by the precursor alone, or a window's upper end, is therefore no sign that it's stable. In the other limit, if its carbon can also become graphite with no barrier, which may be too easy, the precursor alone first goes on depositing at 350 °C in rev-vdW-DF2. Only bare C atoms and chains become graphite, so any other fragments can jam the face, and delay that by over 100 K.", "rev-vdW-DF2": 0.0, "r²SCAN+rVV10": 0.0, "optB88-vdW": 0.0, "RPBE": 0.0}, {"member": "Al(CH3)3 and then H2", "note": "Any metal from the precursor by itself grows at this compound face's rates, though it would soon cover the face, so such growth may be false. The precursor's carbon has no sink in the model's main runs, so any that stays shuts the face, and limits the growth by assumption. A lack of deposition by the precursor alone, or a window's upper end, is therefore no sign that it's stable. In the other limit, if its carbon can also become graphite with no barrier, which may be too easy, the precursor alone first goes on depositing at 350 °C in rev-vdW-DF2. Only bare C atoms and chains become graphite, so any other fragments can jam the face, and delay that by over 100 K.", "rev-vdW-DF2": 0.0, "r²SCAN+rVV10": 0.0, "optB88-vdW": 0.0, "RPBE": 0.0}, {"member": "Al(CH3CH(CH2)CH3)3", "note": "Any metal from the precursor by itself grows at this compound face's rates, though it would soon cover the face, so such growth may be false. The precursor's carbon has no sink in the model's main runs, so any that stays shuts the face, and limits the growth by assumption. A lack of deposition by the precursor alone, or a window's upper end, is therefore no sign that it's stable. In the other limit, if its carbon can also become graphite with no barrier, which may be too easy, the precursor alone first goes on depositing at 350 °C in rev-vdW-DF2. Only bare C atoms and chains become graphite, so any other fragments can jam the face, and delay that by over 100 K. Near or below the simulated amounts of H*, DFT's layers rebuild the face or react, so their saturation is unsure, and a real face may go on reacting.", "rev-vdW-DF2": 0.0, "r²SCAN+rVV10": 0.0, "optB88-vdW": 0.0, "RPBE": 0.0}, {"member": "Al(N(CH3)2)3 and then H2", "note": "Any metal from the precursor by itself grows at this compound face's rates, though it would soon cover the face, so such growth may be false. The precursor's carbon has no sink in the model's main runs, so any that stays shuts the face, and limits the growth by assumption. A lack of deposition by the precursor alone, or a window's upper end, is therefore no sign that it's stable. In the other limit, if its carbon can also become graphite with no barrier, which may be too easy, the precursor alone first goes on depositing at 350 °C in rev-vdW-DF2. Only bare C atoms and chains become graphite, so any other fragments can jam the face, and delay that by over 100 K. At 325 °C in r²SCAN+rVV10 the cycles don't settle, but swing, and their mean is given. Such swings need the model's uniform layer, and may not be real. Near or below the simulated amounts of N*, DFT's layers rebuild the face or react, so their saturation is unsure, and a real face may go on reacting.", "rev-vdW-DF2": 0.0, "r²SCAN+rVV10": 0.0, "optB88-vdW": 0.0, "RPBE": 0.0}, {"member": "AlCl3 and then H2", "note": "Any metal from the precursor by itself grows at this compound face's rates, though it would soon cover the face, so such growth may be false. The precursor's carbon has no sink in the model's main runs, so any that stays shuts the face, and limits the growth by assumption. A lack of deposition by the precursor alone, or a window's upper end, is therefore no sign that it's stable. In the other limit, if its carbon can also become graphite with no barrier, which may be too easy, the precursor alone first goes on depositing at 350 °C in rev-vdW-DF2. Only bare C atoms and chains become graphite, so any other fragments can jam the face, and delay that by over 100 K. No calculated solid limits how fast AlHCl2 can leave, so that volatility is assumed. Growth counts as self-limited at 400 to 425 °C in rev-vdW-DF2; 450 to 475 and 550 °C in optB88-vdW, though it's unlimited at a lower temperature. Only thresholds tell the two apart, so it may still rise in step with the dose. Near or below the simulated amounts of Cl* and N*, DFT's layers rebuild the face or react, so their saturation is unsure, and a real face may go on reacting.", "rev-vdW-DF2": 0.0, "r²SCAN+rVV10": 0.0, "optB88-vdW": 0.0, "RPBE": 0.0}, {"member": "AlH(CH3)2", "note": "Any metal from the precursor by itself grows at this compound face's rates, though it would soon cover the face, so such growth may be false. The precursor's carbon has no sink in the model's main runs, so any that stays shuts the face, and limits the growth by assumption. A lack of deposition by the precursor alone, or a window's upper end, is therefore no sign that it's stable. In the other limit, if its carbon can also become graphite with no barrier, which may be too easy, the precursor alone first goes on depositing at 350 °C in rev-vdW-DF2. Only bare C atoms and chains become graphite, so any other fragments can jam the face, and delay that by over 100 K. No calculated solid limits how fast AlH3 can leave, so that volatility is assumed.", "rev-vdW-DF2": 0.0, "r²SCAN+rVV10": 0.0, "optB88-vdW": 0.0, "RPBE": 0.0}, {"member": "AlH3(N(CH3)3)", "note": "Any metal from the precursor by itself grows at this compound face's rates, though it would soon cover the face, so such growth may be false. The precursor's carbon has no sink in the model's main runs, so any that stays shuts the face, and limits the growth by assumption. A lack of deposition by the precursor alone, or a window's upper end, is therefore no sign that it's stable. In the other limit, if its carbon can also become graphite with no barrier, which may be too easy, the precursor alone first goes on depositing at 350 °C in rev-vdW-DF2. Only bare C atoms and chains become graphite, so any other fragments can jam the face, and delay that by over 100 K. No calculated solid limits how fast AlH3 can leave, so that volatility is assumed. Near or below the simulated amounts of H*, DFT's layers rebuild the face or react, so their saturation is unsure, and a real face may go on reacting.", "rev-vdW-DF2": 0.0, "r²SCAN+rVV10": 0.0, "optB88-vdW": 0.0, "RPBE": 0.0}, {"member": "AlI3 and then H2", "note": "Any metal from the precursor by itself grows at this compound face's rates, though it would soon cover the face, so such growth may be false. The precursor's carbon has no sink in the model's main runs, so any that stays shuts the face, and limits the growth by assumption. A lack of deposition by the precursor alone, or a window's upper end, is therefore no sign that it's stable. In the other limit, if its carbon can also become graphite with no barrier, which may be too easy, the precursor alone first goes on depositing at 350 °C in rev-vdW-DF2. Only bare C atoms and chains become graphite, so any other fragments can jam the face, and delay that by over 100 K. No calculated solid limits how fast AlHI2 can leave, so that volatility is assumed. Growth counts as self-limited at 400 to 525 °C in rev-vdW-DF2; 425 to 550 °C in optB88-vdW, though it's unlimited at a lower temperature. Only thresholds tell the two apart, so it may still rise in step with the dose. Near or below the simulated amounts of N*, DFT's layers rebuild the face or react, so their saturation is unsure, and a real face may go on reacting.", "rev-vdW-DF2": 0.0, "r²SCAN+rVV10": 0.0, "optB88-vdW": 0.0, "RPBE": 0.0}], "agreement": {"margin": 25.0, "all methods but RPBE": {"on_each_member's_sign": {"agree": 0, "disagree": 0, "too_close_to_tell": 10}, "on_each_pair's_order": {"agree": 0, "disagree": 0, "too_close_to_tell": 45}}, "all methods": {"on_each_member's_sign": {"agree": 0, "disagree": 0, "too_close_to_tell": 10}, "on_each_pair's_order": {"agree": 0, "disagree": 0, "too_close_to_tell": 45}}, "r²SCAN+rVV10 against rev-vdW-DF2": {"on_each_member's_sign": {"agree": 0, "disagree": 0, "too_close_to_tell": 10}, "on_each_pair's_order": {"agree": 0, "disagree": 0, "too_close_to_tell": 45}, "mean_difference": 0.0, "mean_absolute_difference_as_percent_of_the_mean_size": null, "mean_absolute_difference_in_changes_between_members_as_percent_of_their_mean_size": null}, "optB88-vdW against rev-vdW-DF2": {"on_each_member's_sign": {"agree": 0, "disagree": 0, "too_close_to_tell": 10}, "on_each_pair's_order": {"agree": 0, "disagree": 0, "too_close_to_tell": 45}, "mean_difference": 0.0, "mean_absolute_difference_as_percent_of_the_mean_size": null, "mean_absolute_difference_in_changes_between_members_as_percent_of_their_mean_size": null}, "RPBE against rev-vdW-DF2": {"on_each_member's_sign": {"agree": 0, "disagree": 0, "too_close_to_tell": 10}, "on_each_pair's_order": {"agree": 0, "disagree": 0, "too_close_to_tell": 45}, "mean_difference": 0.0, "mean_absolute_difference_as_percent_of_the_mean_size": null, "mean_absolute_difference_in_changes_between_members_as_percent_of_their_mean_size": null}}}]}